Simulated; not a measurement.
{"formula": "ScIrIn2", "space_group": "Cmcm", "property": "Bader charges", "method": {"name": "r²SCAN, with Bader's analysis of the density", "program": "our DFT code", "known_error": "In our tests on over 100 crystals, our DFT code's and VASP's mean charges of an element differed by 0.01 e in the median, and by about 0.3 e at most, in perchlorates, where our DFT code's match a calculation with all the electrons."}, "notes": ["A Bader charge is not an oxidation state: in a salt it's usually smaller, and in an alloy it also counts how the atoms share the space.", "Our own script averages the atoms' charges, and gives any maximum of the density on a bond between two like atoms of a non-metal or metalloid to those atoms.", "Electrons between the atoms, as in an electride, count as an atom's unless the density has a maximum there.", "The values leave out spin–orbit coupling."], "values": {"mean_charges_e": {"Sc": 1.6, "Ir": -1.79, "In": 0.1}, "mean_basin_volumes_Å3": {"Sc": 12.2, "Ir": 26.1, "In": 21.8}}, "structure": {"cell": {"a": 3.843, "b": 9.914, "c": 8.598}, "sites": [["Sc", "4c", 0, 0.0726, 0.25], ["Ir", "4c", 0, 0.7642, 0.25], ["In", "8f", 0, 0.36, 0.0467]], "relaxed_in": "r²SCAN", "starting_structure": "a guess, made by putting other elements into a known structure and scaling its cell"}, "ground_state": {"method": "r²SCAN", "program": "our DFT code", "energy_above_hull_meV_per_atom": 31, "magnetic_order": "none"}, "run_times": {"this_property": ["Our DFT code, r²SCAN single point with Bader charges (8 atoms, 600 k-points): 37 s on 4 vCPUs (AMD EPYC)."]}}